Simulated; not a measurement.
{"subject": "Segregation of Cu to the Σ3 (112)[1-10] symmetric tilt boundary of W (bcc)", "series": ["Guests at the Σ3 (112)[1-10] symmetric tilt boundary of W (bcc), in which the guest changes", "Cu at the grain boundaries of W (bcc), in which the boundary changes", "Cu at the Σ3 (112)[1-10] symmetric tilt boundary of bcc metals, in which the host changes"], "method": "Plane-wave PAW r²SCAN, at a cutoff of 450 eV, with no spin–orbit coupling, zero-point energy or entropy. The periodic cell has 120 sites and one guest for every 0.74 nm² of the boundary, 9.0 Å from its images. Its size is fixed, and its second boundary, whose atoms are held, is 13.0 Å away. The learned potential PET-MAD proposed forms at the boundary from 18 starts. r²SCAN relaxed 3 of those forms, mostly the likeliest to be lowest. The perfect crystal, in a cell of 128 sites, was searched likewise. The starts had the guest both on sites and in holes, and an atom that it replaces goes to the perfect crystal. A guest beside a vacancy wasn't tried, and a large one may lie lower there. Relaxations ran to 0.015 eV/Å, looser than the program's default, on 6 k-points with a Gaussian smearing of 0.25 eV. Each energy is a single point on 30 k-points, at a smearing of 0.15 eV, with a search for lower electronic states, extrapolated to no smearing. In those the program solves a few k-points and interpolates to the rest, which isn't its default, and the search's trials take a coarser mesh. The other cells' meshes are about as dense. The other methods are such single points on r²SCAN's lowest structures, scaled to their own volume of W: PBEsol (360 eV, lengths × 0.9952) and RPBE (360 eV, lengths × 1.0091). Neighbours are an element's atoms up to 1.25 times as far as its nearest. A segregation energy is a form's energy less that of the guest's lowest form in the perfect crystal, so a negative one means that the boundary binds it. Whether the guest would dissolve or precipitate isn't tested.", "known_errors": "In our tests on 14 cases in metals, twice the area moved the lowest segregation energy by 0.04 eV on average (6% of the mean size, and at most 0.20 eV), and the change in the work of separation by 0.05 eV on average (5% of the mean size, and at most 0.39 eV). Harder searches on other potentials found a form over 0.05 eV lower, in the bulk or at the boundary, in none of 40 random cases, and on the faces in 1 of 40.", "lab_check": "This sort missed its lab check, of segregation energies in metals. Differences between guests' enthalpies in one metal were off by 0.43 eV, or 139% of their measured size. The median of three of our higher-energy boundaries stood for a polycrystal. Ours is the lowest site's energy at 0 K, while a measurement is made hot, and averages over many sites.", "clean_boundary": {"method": "r²SCAN", "crystal": "bcc", "sigma": 3, "disorientation_deg": 60.0, "energy_J_m2": 0.831, "excess_volume_A": 0.09, "work_of_separation_J_m2": 6.65, "roomiest_hole_radius_A": 1.97, "roomiest_hole_radius_in_the_bulk_A": 1.77, "repeat_in_coincidence_cells": 1, "found_by": "A search of 3,727 trials on interatomic potentials, ranked by the learned PET-MAD, varied the grains' slide, the boundary's number of atoms and its repeat, at the crystal's composition. r²SCAN relaxed the lowest candidates, and this is the lowest of those that ended soundly, or the simplest that ties with it."}, "in_the_perfect_crystal": [{"form": "in place of W", "r²SCAN": {"site_without_the_guest": {"neighbours": "14 W at a mean 2.92 Å", "Voronoi_volume_A3": 15.9}, "guest_to_neighbours_A": {"W": [2.75, 2.75, 2.75, 2.75, 2.75, 2.75, 2.75, 2.75, 3.13, 3.13, 3.13, 3.13, 3.13, 3.13]}, "guest_Voronoi_volume_A3": 15.8, "largest_move_of_the_host_A": 0.04, "guest_Bader_charge_e": -0.23}}], "at_the_boundary": [{"form": "in place of W, 1.4 Å from the plane", "such_places_per_nm2": 16.26, "r²SCAN": {"site_without_the_guest": {"neighbours": "13 W at a mean 2.91 Å", "Voronoi_volume_A3": 16.2}, "guest_to_neighbours_A": {"W": [2.69, 2.69, 2.7, 2.71, 2.74, 2.74, 2.81, 2.81, 3.06, 3.11, 3.11, 3.18, 3.18]}, "guest_Voronoi_volume_A3": 15.9, "largest_move_of_the_host_A": 0.09, "guest_Bader_charge_e": -0.3, "segregation_energy_eV": -0.45}}, {"form": "in place of W, 2.6 Å from the plane (the tightest site)", "such_places_per_nm2": 16.26, "r²SCAN": {"site_without_the_guest": {"neighbours": "14 W at a mean 2.93 Å", "Voronoi_volume_A3": 15.9}, "guest_to_neighbours_A": {"W": [2.72, 2.74, 2.74, 2.74, 2.74, 2.74, 2.77, 2.78, 3.1, 3.1, 3.11, 3.14, 3.14, 3.22]}, "guest_Voronoi_volume_A3": 15.8, "largest_move_of_the_host_A": 0.05, "guest_Bader_charge_e": -0.24, "segregation_energy_eV": 0.06}}, {"form": "in place of W, on the plane (the roomiest site)", "such_places_per_nm2": 8.13, "r²SCAN": {"site_without_the_guest": {"neighbours": "14 W at a mean 2.96 Å", "Voronoi_volume_A3": 16.5}, "guest_to_neighbours_A": {"W": [2.7, 2.74, 2.75, 2.8, 2.8, 2.81, 2.81, 2.81, 3.09, 3.09, 3.1, 3.11, 3.25, 3.26]}, "guest_Voronoi_volume_A3": 16.3, "largest_move_of_the_host_A": 0.07, "guest_Bader_charge_e": -0.24, "segregation_energy_eV": 0.1}}], "lowest_form": {"segregation_energy_eV": {"r²SCAN": -0.45, "PBEsol": -0.38, "RPBE": -0.37}, "agreement": "The methods agree on the sign. In r²SCAN, PBEsol and RPBE the boundary binds the guest. They span 0.08 eV, or 18% of the largest."}, "cohesion": {"method": "The cell is parted at the weakest cut that was found for the clean boundary (others may be as weak) by 13 Å of vacuum, with a dipole correction, and relaxed. The change in the work of separation is the guest's energy on the faces less that in its lowest form at the boundary (Rice and Wang's measure), so a positive one strengthens it and a negative one embrittles it. This is ideal brittle parting, with no plasticity, and it matters only as far as the guest gathers there. r²SCAN relaxed 2 of the potential's forms on the faces.", "lab_check": "This sort passed its lab check, of the sign of a guest's effect on cohesion in metals. Most of those measurements are loose, and the size of the change is unchecked.", "with_the_guest_in_its_lowest_form_on_or_just_under_either_face": {"form": "added, 1.1 Å beyond the outermost plane of a face", "r²SCAN": {"guest_to_neighbours_A": {"W": [2.48, 2.66, 2.66, 2.85]}, "largest_move_of_the_host_A": 0.05, "guest_Bader_charge_e": -0.27, "change_in_work_function_eV": 0.01, "segregation_energy_eV": -1.7}, "change_in_work_of_separation_eV_per_guest": {"r²SCAN": -1.25, "PBEsol": -1.23, "RPBE": -1.32}, "at_this_coverage": {"r²SCAN": {"J_m2": -0.27, "percent_of_the_clean_work": -4.1}}, "agreement": "The methods agree on the sign. In r²SCAN, PBEsol and RPBE it lowers the work of separation of the boundary. They span 0.09 eV, or 7% of the largest."}, "with_the_guest_left_where_that_cut_finds_it": {"form": "in place of W, in the outermost plane of a face", "r²SCAN": {"site_without_the_guest": {"neighbours": "8 W at a mean 2.82 Å"}, "guest_to_neighbours_A": {"W": [2.51, 2.68, 2.68, 2.78, 2.79, 2.97, 2.98, 3.01]}, "largest_move_of_the_host_A": 0.07, "guest_Bader_charge_e": -0.39, "change_in_work_function_eV": 0.02, "segregation_energy_eV": -1.46}, "change_in_work_of_separation_eV_per_guest": {"r²SCAN": -1.0, "PBEsol": -1.02, "RPBE": -1.01}, "at_this_coverage": {"r²SCAN": {"J_m2": -0.22, "percent_of_the_clean_work": -3.3}}, "agreement": "The methods agree on the sign. In r²SCAN, PBEsol and RPBE it lowers the work of this parting, which isn't the easiest. They span 0.02 eV, or 2% of the largest."}}, "structure": {"about": "The lowest form at the boundary, relaxed in r²SCAN, in Å, from the guest outwards. The boundary is normal to z.", "cell": [[8.963, 0.0, 0.0], [4.482, 8.233, 0.0], [0.0, 0.0, 26.052]], "atoms": "Cu 0.00 0.00 0.00; W 0.00 -0.01 2.69; W 0.00 -0.92 -2.53; W -2.24 0.91 -1.21; W 2.24 0.91 -1.21; W 0.00 -2.74 0.05; W 0.00 2.74 0.05; W -2.23 -0.95 1.41; W 2.24 -0.96 1.41; W 0.00 1.80 -2.48; W -2.21 -1.82 -1.21; W 2.21 -1.82 -1.20; W -2.23 1.79 1.38; W 2.23 1.79 1.38; W 0.00 2.74 2.77; W 0.00 -2.76 2.78; W -2.24 0.00 -3.80; W 2.24 0.00 -3.80; W 0.00 -3.66 -2.51; W -2.24 3.65 -1.22; W 2.24 3.65 -1.22; W -4.48 0.00 0.02; W -2.24 -3.69 1.41; W 2.24 -3.69 1.41; W -2.23 0.89 4.03; W 2.23 0.89 4.03; W -2.24 -1.84 4.02; W 2.24 -1.84 4.02; W 0.00 0.91 -5.10; W -2.23 2.75 -3.80; W 2.24 2.75 -3.80; W -2.24 -2.75 -3.80; W 2.25 -2.74 -3.80; W -4.48 -0.91 -2.51; W -4.48 -2.74 0.05; W 4.48 2.75 0.05; W -4.48 -0.02 2.76; W 0.00 -0.92 5.31; W 0.00 -1.83 -5.10; W 4.48 1.84 -2.52; W 0.00 1.82 5.32; W -2.24 3.64 4.04; W 2.24 3.64 4.04; W 4.48 2.72 2.77; W -4.48 -2.76 2.78; W 0.00 3.65 -5.09; W -4.48 -3.65 -2.50; W 0.00 -3.67 5.33; W -2.24 -0.92 -6.39; W 2.24 -0.92 -6.39; W 4.48 0.91 -5.09; W -2.24 -0.01 6.61; W 2.24 -0.01 6.61; W -2.24 1.82 -6.39; W 2.24 1.82 -6.39; W -4.48 -0.92 5.33; W -4.48 -1.84 -5.10; W 4.48 1.82 5.33; W -2.24 2.74 6.62; W 2.24 2.74 6.62; W -2.24 -2.75 6.62; W 2.24 -2.75 6.62; W 0.00 -0.01 -7.68; W -2.24 -3.67 -6.39; W 2.24 -3.67 -6.39; W 4.48 3.66 -5.10; W -4.48 -3.66 5.33; W 0.00 0.90 7.91; W 0.00 -1.84 7.91; W 0.00 2.73 -7.68; W 0.00 -2.76 -7.68; W 0.00 3.65 7.91; W -4.48 -0.01 -7.68; W 4.48 0.90 7.91; W -4.48 -1.84 7.92; W -2.24 0.92 -8.98; W 2.24 0.92 -8.98; W 4.48 2.73 -7.68; W -4.48 -2.76 -7.68; W 2.24 -1.83 -8.98; W -2.24 -1.83 -8.98; W 2.24 -0.93 9.21; W -2.24 -0.93 9.21; W -2.24 1.82 9.21; W 2.24 1.82 9.21; W 4.48 3.65 7.91; W 2.24 3.66 -8.98; W -2.24 3.66 -8.98; W 2.24 -3.67 9.21; W -2.24 -3.67 9.21; W 0.00 -0.92 -10.25; W 0.00 1.82 -10.25; W 0.00 -0.02 10.50; W 0.00 2.73 10.50; W 0.00 -2.76 10.50; W 0.00 -3.67 -10.25; W -4.48 -0.92 -10.25; W 4.48 1.82 -10.25; W -4.48 -0.02 10.50; W 4.48 2.73 10.50; W -4.48 -2.76 10.50; W -4.48 -3.67 -10.25; W -2.24 0.01 -11.62; W 2.24 0.01 -11.62; W 2.24 0.91 11.80; W -2.24 0.91 11.80; W 2.24 -2.73 -11.62; W -2.24 -2.73 -11.62; W 2.24 2.76 -11.62; W -2.24 2.76 -11.62; W -2.24 -1.83 11.80; W 2.24 -1.83 11.80; W 2.24 3.66 11.80; W -2.24 3.66 11.80; W 0.00 -0.92 -12.99; W 0.00 1.82 -12.99; W 0.00 -3.67 -12.99; W -4.48 -0.92 -12.99; W 4.48 1.82 -12.99; W -4.48 -3.67 -12.99"}, "run_times": ["relaxations with the learned potential PET-MAD, which propose the guest's sites, 3 runs (120 to 128 atoms): 74 to 124 s each on 16 vCPUs (AMD EPYC, Intel Xeon).", "r²SCAN relaxation, 11 runs (120 to 129 atoms): 291 to 1,742 s each on 8 vCPUs (AMD EPYC, AMD EPYC 9755, Intel Xeon).", "r²SCAN single point, with a search for lower electronic states, in the DFT code, 8 runs (120 to 128 atoms): 441 to 1,755 s each on 16 vCPUs (AMD EPYC, Intel Xeon, Intel Xeon 6975P-C).", "PBEsol stresses of the perfect crystal, for its lattice, in the DFT code (1 atoms): 4 s on 16 vCPUs (AMD EPYC).", "PBEsol single point, with a search for lower electronic states, in the DFT code, 4 runs (120 to 128 atoms): 153 to 324 s each on 16 vCPUs (AMD EPYC, Intel Xeon, Intel Xeon 6975P-C).", "RPBE stresses of the perfect crystal, for its lattice, in the DFT code (1 atoms): 5 s on 16 vCPUs (AMD EPYC).", "RPBE single point, with a search for lower electronic states, in the DFT code, 4 runs (120 to 128 atoms): 200 to 570 s each on 16 vCPUs (Intel Xeon).", "r²SCAN relaxation, in which at least one calculation stopped for want of memory: 2,288 s on 8 vCPUs (Intel Xeon).", "r²SCAN relaxation (121 atoms): 558 s on 16 vCPUs (Intel Xeon).", "r²SCAN single point, with a search for lower electronic states, in the DFT code (120 atoms): 79 s on one H100.", "PBEsol single point, with a search for lower electronic states, in the DFT code, 3 runs (120 to 121 atoms): 30 to 50 s each on one H100.", "RPBE single point, with a search for lower electronic states, in the DFT code, 3 runs (120 to 121 atoms): 33 to 43 s each on one H100."]}